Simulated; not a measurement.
{"formula": "Ta2VFe3", "space_group": "P6_3/mmc", "property": "magnetic ground state among collinear orders", "method": {"name": "r²SCAN", "program": "dft", "known_error": "On metals of V to Ni other than oxides and halides in our tests, it told rightly whether a magnet has a net moment or is an antiferromagnet in 82 of 96, made strong magnets' net moments 14% too large on average, and gave moments to 13 of 22 that have no magnetic order. Its competing phases and elements may have used any of our builds. Put on one zero, their energies agreed within 0.13 meV per atom in nine of ten, but about one magnetic run in fifty ended in another state."}, "notes": ["The moments are spins alone, and a site's is that within a sphere whose radius is about 0.4 of its atom's shortest bond.", "The values with spin–orbit coupling rest on a further run, with no atom moved and the spins started along c. All the others leave it out.", "Plain r²SCAN's moments in the antiferromagnetic metals that we tested were about right where the measured ones are large, but 1 to 2 μB too high where those are about 2 μB or less. Plain r²SCAN also gives moments, small or large, to many metals that have no magnetic order."], "caution": "Some of these results are doubtful; see the notes after them.", "structure": {"cell": {"a": 4.871, "c": 8.02}, "sites": [["Ta", "4f", "1/3", "2/3", 0.0622], ["V", "2a", 0, 0, 0], ["Fe", "6h", 0.8306, 0.6612, 0.25]], "relaxed_in": "r²SCAN", "starting_structure": "a guess, made by putting other elements into another crystal's structure, and relaxing or resizing it with learned potentials"}, "values": {"magnetic_order": "antiferromagnetic", "kind_of_order_is_decided_in_this_method": true, "net_moment_μB_per_formula_unit": 0.0, "site_moments_μB": {"Fe": [2.33, -2.33]}, "with_spin_orbit": {"sizes_of_spin_moments_μB": {"Fe": 2.33}}, "without_it_on_the_same_k_points": {"sizes_of_spin_moments_μB": {"Fe": 2.34}}, "list_of_orders": [{"order": "the ground state's order (spins opposed in none of the Fe–Fe pairs at 2.39 Å and half at 4.24 Å)", "energy_meV_per_magnetic_atom": -37}, {"order": "spins opposed in none of the Fe–Fe pairs at 2.39 Å and 1/4 at 4.24 Å", "energy_meV_per_magnetic_atom": -8.7}, {"order": "parallel spins on Fe with V opposed", "energy_meV_per_magnetic_atom": 0}, {"order": "spins opposed in 2/3 of the Fe–Fe pairs at 2.39 Å and 1/3 at 4.24 Å", "energy_meV_per_magnetic_atom": 57}]}, "ground_state": {"method": "r²SCAN", "program": "dft", "energy_above_hull_meV_per_atom": 0}, "notes_on_the_results": {"notes": ["By their coarse meshes of k-points, the list's energies can be several meV off.", "Spins are parallel out to 4.22 Å, and opposed in all of the Fe–Fe pairs at 4.26 Å and in 2/5 at 4.88 Å. The spins form alternating (001) layers, 4.0 Å apart.", "This is the lowest state found from 20 collinear starts. The list's distances and energies, per Fe, are from rougher runs with fewer k-points, on the structure relaxed from parallel spins. With the two compared states relaxed and with the full k-points, this state lies 41 meV per Fe below the state whose large Fe spins are parallel. The list leaves out further states, from +96 up."]}}